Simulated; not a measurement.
{"material": "Cmcm CaAg(001) on Cmc2₁ Bi₂SiO₅(100)", "family": "metals on semiconductors and insulators", "design": {"substrate": "Bi2SiO5", "film": "CaAg", "fit": 1}, "method": "One abrupt interface between two stoichiometric slabs in vacuum, at 0 K, with the film strained to the substrate. Indices are on the axes of each space group's standard setting. Each crystal was relaxed beforehand in r²SCAN+rVV10 in VASP. The learned potential PET-MAD ranked its faces and endings, and with D3 chose the arrangement, and but for magnetic metals and some other magnets set the film's thinning and inner displacements and each slab's far face, which DFT holds as they are. r²SCAN+rVV10 in our DFT code (PAW, 480 eV, dipole correction) relaxed up to 6 Å on each side of the interface, and the same atoms of each slab alone, for up to three pairs of endings. The values are those of the pair with the highest work of separation less the cost of its two cuts, which is the potential's less what the bare slabs gain in DFT. Band edges are those of the unstrained bulk crystals in HSE06, plus any spin–orbit shift, lined up by the atoms' potentials in each slab's middle, and followed to the interface along any field there. The spin–orbit shifts of Bi₂SiO₅ are HSE06's own, on that build. They're how far the whole zone's edges move, against the mean potential, when the coupling is turned on.", "check_against_measurements": {"summary": "The barriers were compared with published measurements on 249 pairs, whatever face was measured and with a pair's two barriers related by its measured gap, and were 0.45 eV off for electrons and 0.53 for holes (root mean square), with the largest misses on wide gaps. Their differences between two substrates under one metal beat predicting none, though for electrons only narrowly without the gaps of over 5 eV, but those between two metals on one substrate didn't: they were 0.44 eV off against 0.38, though 70% of those measured at 0.2 eV or more had the right sign. The works were compared with those of 62 pairs, mostly from liquid drops on ceramics or glass and then raised by 28% (the median by which the solid metals' calculated surface energies exceed their liquids' measured surface tensions), and were 0.76 J/m² too high on average, most of all on nitrides, SiC and diamond, and their differences were worse than predicting none (1.04 against 0.54 J/m²). The dipole is unchecked. Where two metals' barriers were calculated to differ by 0.65 eV or more, the measured difference was typically a third of that, so a ranking of metals is the calculation's, and may not hold in real contacts. The 25 electron barriers that were calculated at 0.6 eV or less, with 1.5 eV or more for holes, were 0.5 eV too low on average. About a fifth of the library was added after this comparison: most of its magnets, ordered alloys and semimetals, every crystal of over 24 atoms, and those with Pr, Nd or a noble gas. Eleven electron barriers with those metals, seven of them Cr's, were then 0.77 eV off, or 0.43 without Cr on BN, which was 2.2 eV too low. Three more were stopped unfinished.", "properties": {"electron barrier": {"bar": "missed, with an error in a change of substrate of 0.63 eV, against a bar of 0.40 and 1.31 for predicting no change", "least_change_taken_as_resolved": "0.65 eV"}, "hole barrier": {"bar": "missed, with an error in a change of substrate of 0.80 eV, against a bar of 0.40 and 1.71 for predicting no change", "least_change_taken_as_resolved": "0.8 eV"}}, "failed": {"a barrier's change between two metals on one substrate": "an error of 0.44 eV, against a bar of 0.40 and 0.38 for predicting no change", "work of separation": "an error in a change of 1.04 J/m², against a bar of 0.45 and 0.54 for predicting no change"}}, "known_limit": "Against measurements of liquid metals on crystals with a gap, this method's works of separation did worse than predicting no change. They are those of ideal, clean faces, and can be many times the measured ones, above all on diamond, SiC and nitrides. Our DFT code often warns that a k-mesh, which is shifted off Γ, lacks the crystal's symmetry. For 107 bulk crystals with that warning, the HSE06 gaps were within 0.1 eV of VASP's. Its effect on the slabs is untested.", "warnings": ["Nothing tests how far the two crystals would react in time, or whether this interface could be grown. Other faces, endings or oxygen contents can give very different values."], "caution": "Some of these results are doubtful; see the notes after them.", "substrate": {"formula": "Bi2SiO5", "space_group": "Cmc2_1", "lattice_lengths_A": [15.134, 5.467, 5.31], "face": "(100)", "cells_in_the_ending": 1, "outer_planes_before_relaxing": "O₂, Bi₂ at 1.3 Å, O₂ at 2.4 Å (the cut goes through a plane of O₄, and leaves it partly filled, with O₂)", "on_the_relaxed_bare_face": "each element's outermost atom lies at a depth of 0.0 Å for Bi, 0.4 Å for O and 4.1 Å for Si", "hse06_gap_eV": 3.65, "r2scan_rvv10_gap_without_spin_orbit_coupling_eV": 3.26, "spin_orbit_coupling_included": true, "bare_ionisation_energy_eV": 6.69, "bare_electron_affinity_eV": 3.04}, "film": {"formula": "CaAg", "space_group": "Cmcm", "lattice_lengths_A": [3.979, 11.276, 4.695], "face": "(001)", "cells_in_the_ending": 1, "outer_planes_before_relaxing": "CaAg, CaAg at 2.3 Å", "on_the_relaxed_bare_face": "each element's outermost atom lies at a depth of 0.0 Å for Ca and 0.1 Å for Ag", "note": "The lattice lengths are the unstrained crystal's, and the bare levels the strained film's.", "bare_work_function_eV": 3.2}, "fit": "4 cells of CaAg(001) on 3 of Bi₂SiO₅(100), with [100] along [01-1], in 87.1 Å² and 184 atoms; the film is strained by +1.7% and −4.6% in the plane and +1.6% along its normal", "values": {"electron_barrier_eV": 0.5, "hole_barrier_eV": 3.15, "work_of_separation_J_per_m2": 2.23, "shortest_distance_across_A": 2.18, "interface_dipole_eV": -0.35}, "standard_errors": {}, "definitions": {"electron_barrier_eV": "The substrate's conduction edge less the Fermi level.", "hole_barrier_eV": "The Fermi level less the substrate's valence edge.", "work_of_separation_J_per_m2": "The energy to part the interface into two relaxed slabs, with the film still strained.", "shortest_distance_across_A": "The shortest distance between an atom of the substrate and one of the film.", "interface_dipole_eV": "How far joining raises the film's levels against the substrate's, from where a common vacuum level puts them."}, "search": ["the learned potential PET-MAD, with D3's dispersion, relaxed 32 placings, and has a work of separation of 2.27 J/m² for this one", "Bi₂SiO₅ ends, before relaxing and in one cell of its face, in O₂, Bi₂ at 1.3 Å, O₂ at 2.4 Å (the cut goes through a plane of O₄, and leaves it partly filled, with O₂)", "CaAg ends, before relaxing and in one cell of its face, in CaAg, CaAg at 2.3 Å"], "other_endings": [], "bonding": "shortest distance across 2.18 Å (Ca–O, the film's atom first); contacts within 1.17 times their covalent radii and 0.7 Å of both atoms' shortest: Ca–O 12.6 per nm² at 2.18–2.55 Å, Ag–O 1.1 per nm² at 2.31 Å, Ag–Bi 1.1 per nm² at 2.76 Å", "structure": {"cell_A": [[5.31, 5.467, 0.0], [-10.62, 5.467, 0.0], [0.0, 0.0, 48.0]], "symbols": "O O Bi Bi O O Si Si O O O O Bi Bi O O O O Bi Bi O O Si Si O O O O Bi Bi O O O O Bi Bi O O Si Si O O O O Bi Bi O O O O Bi Bi O O Si Si O O O O Bi Bi O O O O Bi Bi O O Si Si O O O O Bi Bi O O O O Bi Bi O O Si Si O O O O Bi Bi O O O O Bi Bi O O Si Si O O O O Bi Bi O O O O Bi Bi O O Si Si O O O O Bi Bi O O O O Bi Bi O O Si Si O O O O Bi Bi O O Ca Ag Ca Ag Ca Ag Ca Ag Ca Ag Ca Ag Ca Ag Ca Ag Ca Ag Ca Ag Ca Ag Ca Ag Ca Ag Ca Ag Ca Ag Ca Ag Ca Ag Ca Ag Ca Ag Ca Ag", "substrate_atoms": 144, "positions_from_the_learned_potential_A": [[-8.94, 4.93, 7.04], [-0.98, 6.01, 7.04], [-5.39, 9.94, 8.03], [-2.73, 6.46, 8.03], [-7.47, 4.85, 9.47], [-4.81, 6.09, 9.46], [-5.04, 7.23, 10.58], [-2.39, 9.18, 10.58], [-1.17, 8.04, 10.37], [-3.83, 8.37, 10.37], [-4.97, 6.65, 12.09], [-7.63, 4.29, 12.09], [-2.63, 6.68, 13.1], [-5.29, 9.72, 13.1], [-1.2, 5.52, 14.38], [-9.17, 5.41, 14.38], [-3.86, 8.15, 14.39], [-1.2, 8.25, 14.39], [-5.29, 6.99, 15.68], [-2.63, 9.41, 15.68], [-2.26, 7.25, 16.78], [-4.92, 9.15, 16.78], [-5.03, 9.95, 18.17], [-2.37, 6.45, 18.17], [-6.44, 5.34, 18.17], [-3.79, 5.6, 18.17], [-4.92, 9.15, 19.56], [-2.26, 7.25, 19.56], [-2.63, 9.41, 20.67], [-5.29, 6.99, 20.67], [-1.2, 8.25, 21.95], [-3.86, 8.15, 21.95], [-9.17, 5.41, 21.96], [-1.2, 5.52, 21.96], [-5.29, 9.72, 23.24], [-2.63, 6.68, 23.24], [-7.52, 4.36, 24.37], [-5.12, 6.63, 24.05], [-5.08, 7.13, 25.56], [-2.38, 9.08, 25.77], [-1.1, 8.07, 26.04], [-3.76, 8.12, 25.75], [-4.88, 5.9, 26.57], [-7.91, 4.54, 27.08], [-3.39, 6.15, 28.09], [-4.68, 9.88, 27.98], [-1.45, 5.57, 29.66], [-8.77, 4.53, 29.73], [1.68, 4.93, 7.04], [-6.29, 6.01, 7.04], [-0.08, 4.47, 8.03], [-8.04, 6.46, 8.03], [3.15, 4.85, 9.47], [0.5, 0.62, 9.46], [0.27, 1.76, 10.58], [2.92, 3.71, 10.58], [-6.48, 8.04, 10.37], [1.48, 2.9, 10.37], [0.34, 1.19, 12.09], [2.99, 4.29, 12.09], [-7.94, 6.68, 13.1], [0.02, 4.26, 13.1], [-6.51, 5.52, 14.38], [1.45, 5.41, 14.38], [1.45, 2.68, 14.39], [-6.51, 8.25, 14.39], [0.02, 1.52, 15.68], [2.68, 3.94, 15.68], [-7.57, 7.25, 16.78], [0.39, 3.68, 16.78], [0.28, 4.49, 18.17], [-7.68, 6.45, 18.17], [4.18, 5.34, 18.17], [-9.1, 5.6, 18.17], [0.39, 3.68, 19.56], [-7.57, 7.25, 19.56], [2.68, 3.94, 20.67], [0.02, 1.52, 20.67], [-6.51, 8.25, 21.95], [1.45, 2.68, 21.95], [1.45, 5.41, 21.96], [-6.51, 5.52, 21.96], [0.02, 4.26, 23.24], [-7.94, 6.68, 23.24], [3.06, 4.47, 24.43], [0.46, 0.95, 24.53], [0.31, 1.81, 25.88], [2.97, 3.69, 25.84], [-6.41, 8.06, 25.89], [1.53, 2.91, 25.97], [0.2, 1.04, 27.31], [3.13, 4.59, 27.18], [-6.57, 7.14, 29.11], [-0.12, 4.65, 28.33], [-5.52, 3.53, 31.3], [1.54, 5.52, 29.6], [-3.63, 4.93, 7.04], [-0.98, 0.54, 7.04], [-5.39, 4.47, 8.03], [2.58, 6.46, 8.03], [-2.16, 4.85, 9.47], [0.5, 6.09, 9.46], [0.27, 7.23, 10.58], [-2.39, 3.71, 10.58], [-1.17, 2.57, 10.37], [-3.83, 2.9, 10.37], [0.34, 6.65, 12.09], [-2.32, 4.29, 12.09], [2.68, 6.68, 13.1], [-5.29, 4.26, 13.1], [4.11, 5.52, 14.38], [-3.86, 5.41, 14.38], [-3.86, 2.68, 14.39], [-1.2, 2.79, 14.39], [0.02, 6.99, 15.68], [-2.63, 3.94, 15.68], [-2.26, 1.78, 16.78], [-4.92, 3.68, 16.78], [-5.03, 4.49, 18.17], [2.94, 6.45, 18.17], [-1.13, 5.34, 18.17], [1.52, 5.6, 18.17], [-4.92, 3.68, 19.56], [-2.26, 1.78, 19.56], [-2.63, 3.94, 20.67], [0.02, 6.99, 20.67], [-1.2, 2.79, 21.95], [-3.86, 2.68, 21.95], [-3.86, 5.41, 21.96], [4.11, 5.52, 21.96], [-5.29, 4.26, 23.24], [2.68, 6.68, 23.24], [-2.35, 4.42, 24.28], [0.4, 6.51, 24.48], [0.33, 7.28, 25.89], [-2.36, 3.74, 25.73], [-1.1, 2.68, 25.83], [-3.73, 2.89, 25.95], [0.56, 6.37, 27.23], [-2.07, 4.8, 26.94], [3.04, 6.42, 28.25], [-6.42, 4.21, 29.19], [4.45, 5.43, 29.56], [-4.11, 4.44, 28.99], [-0.69, 6.73, 40.96], [-2.87, 9.07, 40.93], [-3.71, 7.2, 38.65], [-1.51, 4.86, 38.66], [-0.71, 6.77, 36.31], [-2.94, 9.13, 36.31], [-3.77, 7.11, 34.09], [-1.53, 4.89, 33.85], [-0.1, 6.75, 31.04], [-3.73, 8.57, 31.51], [-6.0, 9.47, 40.96], [2.44, 6.34, 40.93], [1.6, 4.46, 38.65], [-6.82, 7.6, 38.66], [-6.02, 9.5, 36.31], [2.37, 6.4, 36.31], [1.57, 4.58, 34.06], [-6.99, 7.63, 34.04], [3.02, 4.2, 30.77], [-2.28, 1.65, 31.72], [-3.34, 4.0, 40.96], [-5.53, 6.34, 40.93], [-6.36, 4.46, 38.65], [1.15, 7.6, 38.66], [-3.37, 4.03, 36.31], [-5.6, 6.4, 36.31], [-6.44, 4.23, 33.18], [-3.97, 2.21, 33.9], [-3.4, 4.5, 31.05], [-5.85, 6.92, 31.75], [-8.65, 6.73, 40.96], [-0.22, 3.6, 40.93], [-1.05, 1.73, 38.65], [-4.16, 10.33, 38.66], [-8.68, 6.77, 36.31], [-0.29, 3.67, 36.31], [-0.87, 1.7, 34.16], [-4.23, 10.18, 33.81], [-9.64, 6.22, 30.8], [-0.2, 3.52, 31.76]], "relaxed_positions_A": [[-8.94, 4.93, 7.04], [-0.98, 6.01, 7.04], [-5.39, 9.94, 8.03], [-2.73, 6.46, 8.03], [-7.47, 4.85, 9.47], [-4.81, 6.09, 9.46], [-5.04, 7.23, 10.58], [-2.39, 9.18, 10.58], [-1.17, 8.04, 10.37], [-3.83, 8.37, 10.37], [-4.97, 6.65, 12.09], [-7.63, 4.29, 12.09], [-2.63, 6.68, 13.1], [-5.29, 9.72, 13.1], [-1.2, 5.52, 14.38], [-9.17, 5.41, 14.38], [-3.86, 8.15, 14.39], [-1.2, 8.25, 14.39], [-5.29, 6.99, 15.68], [-2.63, 9.41, 15.68], [-2.26, 7.25, 16.78], [-4.92, 9.15, 16.78], [-5.03, 9.95, 18.17], [-2.37, 6.45, 18.17], [-6.44, 5.34, 18.17], [-3.79, 5.6, 18.17], [-4.92, 9.15, 19.56], [-2.26, 7.25, 19.56], [-2.63, 9.41, 20.67], [-5.29, 6.99, 20.67], [-1.2, 8.25, 21.95], [-3.86, 8.15, 21.95], [-9.17, 5.41, 21.96], [-1.2, 5.52, 21.96], [-5.29, 9.72, 23.24], [-2.63, 6.68, 23.24], [-7.56, 4.39, 24.31], [-5.12, 6.59, 24.03], [-5.09, 7.14, 25.54], [-2.4, 9.1, 25.72], [-1.11, 8.08, 25.92], [-3.77, 8.14, 25.66], [-4.88, 5.95, 26.58], [-7.92, 4.53, 27.03], [-3.3, 6.2, 28.03], [-4.69, 9.83, 27.98], [-1.42, 5.62, 29.63], [-8.76, 4.56, 29.67], [1.68, 4.93, 7.04], [-6.29, 6.01, 7.04], [-0.08, 4.47, 8.03], [-8.04, 6.46, 8.03], [3.15, 4.85, 9.47], [0.5, 0.62, 9.46], [0.27, 1.76, 10.58], [2.92, 3.71, 10.58], [-6.48, 8.04, 10.37], [1.48, 2.9, 10.37], [0.34, 1.19, 12.09], [2.99, 4.29, 12.09], [-7.94, 6.68, 13.1], [0.02, 4.26, 13.1], [-6.51, 5.52, 14.38], [1.45, 5.41, 14.38], [1.45, 2.68, 14.39], [-6.51, 8.25, 14.39], [0.02, 1.52, 15.68], [2.68, 3.94, 15.68], [-7.57, 7.25, 16.78], [0.39, 3.68, 16.78], [0.28, 4.49, 18.17], [-7.68, 6.45, 18.17], [4.18, 5.34, 18.17], [-9.1, 5.6, 18.17], [0.39, 3.68, 19.56], [-7.57, 7.25, 19.56], [2.68, 3.94, 20.67], [0.02, 1.52, 20.67], [-6.51, 8.25, 21.95], [1.45, 2.68, 21.95], [1.45, 5.41, 21.96], [-6.51, 5.52, 21.96], [0.02, 4.26, 23.24], [-7.94, 6.68, 23.24], [3.03, 4.48, 24.4], [0.42, 0.96, 24.45], [0.29, 1.79, 25.82], [2.95, 3.7, 25.81], [-6.42, 8.08, 25.82], [1.53, 2.87, 25.89], [0.16, 0.98, 27.22], [3.06, 4.6, 27.15], [-6.7, 7.2, 29.15], [-0.05, 4.64, 28.36], [-5.46, 3.61, 31.2], [1.55, 5.57, 29.6], [-3.63, 4.93, 7.04], [-0.98, 0.54, 7.04], [-5.39, 4.47, 8.03], [2.58, 6.46, 8.03], [-2.16, 4.85, 9.47], [0.5, 6.09, 9.46], [0.27, 7.23, 10.58], [-2.39, 3.71, 10.58], [-1.17, 2.57, 10.37], [-3.83, 2.9, 10.37], [0.34, 6.65, 12.09], [-2.32, 4.29, 12.09], [2.68, 6.68, 13.1], [-5.29, 4.26, 13.1], [4.11, 5.52, 14.38], [-3.86, 5.41, 14.38], [-3.86, 2.68, 14.39], [-1.2, 2.79, 14.39], [0.02, 6.99, 15.68], [-2.63, 3.94, 15.68], [-2.26, 1.78, 16.78], [-4.92, 3.68, 16.78], [-5.03, 4.49, 18.17], [2.94, 6.45, 18.17], [-1.13, 5.34, 18.17], [1.52, 5.6, 18.17], [-4.92, 3.68, 19.56], [-2.26, 1.78, 19.56], [-2.63, 3.94, 20.67], [0.02, 6.99, 20.67], [-1.2, 2.79, 21.95], [-3.86, 2.68, 21.95], [-3.86, 5.41, 21.96], [4.11, 5.52, 21.96], [-5.29, 4.26, 23.24], [2.68, 6.68, 23.24], [-2.35, 4.44, 24.25], [0.4, 6.48, 24.44], [0.31, 7.27, 25.85], [-2.37, 3.74, 25.7], [-1.11, 2.68, 25.76], [-3.75, 2.89, 25.9], [0.5, 6.39, 27.2], [-2.08, 4.78, 26.92], [3.09, 6.46, 28.25], [-6.34, 4.29, 29.15], [4.48, 5.39, 29.52], [-4.09, 4.57, 28.97], [-0.61, 6.82, 40.89], [-2.8, 9.15, 40.86], [-3.64, 7.28, 38.58], [-1.44, 4.95, 38.59], [-0.64, 6.85, 36.24], [-2.87, 9.22, 36.24], [-3.64, 7.18, 34.06], [-1.44, 4.9, 33.82], [-0.05, 6.82, 30.99], [-3.49, 8.71, 31.56], [-5.92, 9.55, 40.89], [2.51, 6.42, 40.86], [1.67, 4.54, 38.58], [-6.75, 7.68, 38.59], [-5.95, 9.58, 36.24], [2.44, 6.48, 36.24], [1.64, 4.64, 34.0], [-6.91, 7.64, 33.93], [3.0, 4.22, 30.74], [-2.26, 1.7, 31.6], [-3.27, 4.08, 40.89], [-5.46, 6.42, 40.86], [-6.29, 4.54, 38.58], [1.22, 7.68, 38.59], [-3.3, 4.12, 36.24], [-5.52, 6.48, 36.24], [-6.27, 4.32, 33.13], [-3.87, 2.22, 33.84], [-3.29, 4.56, 31.0], [-5.59, 7.0, 31.67], [-8.58, 6.82, 40.89], [-0.15, 3.69, 40.86], [-0.98, 1.81, 38.58], [-4.09, 10.41, 38.59], [-8.61, 6.85, 36.24], [-0.21, 3.75, 36.24], [-0.8, 1.78, 34.06], [-4.02, 10.34, 33.82], [-9.64, 6.25, 30.73], [-0.2, 3.56, 31.63]], "largest_force_eV_per_A": 0.02}, "notes_on_the_results": {"warnings": ["Bi₂SiO₅'s bare levels, and so the dipole, are those of its partly filled plane, and may be far from a real surface's. So may the line-up, where the crystals hardly bond.", "The joined cell has rearranged, moving an atom of O in Bi₂SiO₅ by 2.7 Å and an atom of Ca in CaAg by 1.8 Å, and another search could end elsewhere.", "The crystals have begun to react or mix, and the values include that. These atoms have lost at least half of their shortest bonds to their own crystal, and are bonded to the other: 1 Bi of Bi₂SiO₅ (from O to Ag) and 1 O of Bi₂SiO₅ (from Bi to Ca).", "Alone, the slab of Bi₂SiO₅ has rearranged, moving an atom of Bi by 2.5 Å. Its bare levels are that slab's, and the work is measured against it.", "The comparison with measurements had no search of the whole zone, and took every spin–orbit shift from r²SCAN, so it doesn't test how the edges of Bi₂SiO₅ are found here."]}, "run_times": ["structure search with the learned potential PET-MAD and D3 (184 atoms): 466 s on 16 vCPUs (Intel Xeon).", "r²SCAN+rVV10 potentials and edges of a bulk crystal in our DFT code (16 atoms): 6 s on 16 vCPUs (AMD EPYC).", "HSE06 band edges of a bulk crystal in our DFT code (16 atoms): 21 s on 16 vCPUs (AMD EPYC).", "r²SCAN+rVV10 relaxation of a slab in our DFT code, 2 runs (144 to 184 atoms): 180 to 1,813 s each on 16 vCPUs (AMD EPYC, Intel Xeon).", "r²SCAN+rVV10 single point of a slab in our DFT code, 2 runs (144 to 184 atoms): 180 to 300 s each on 60 vCPUs (AMD EPYC, Intel Xeon).", "r²SCAN+rVV10 relaxation of a slab in our DFT code (40 atoms): 119 s on 16 vCPUs (AMD EPYC).", "r²SCAN+rVV10 single point of a slab in our DFT code (40 atoms): 381 s on 16 vCPUs (Intel Xeon).", "HSE06 band edges of Bi₂SiO₅, at listed points and over the zone, in our DFT code (16 atoms): 19 s on 16 vCPUs (AMD EPYC).", "HSE06 band edges of Bi₂SiO₅ over the zone, without and with spin–orbit coupling, each started from r²SCAN, in our DFT code (16 atoms): 125 s on 16 vCPUs (Intel Xeon)."]}